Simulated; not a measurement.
{"material": "P6/mmm CoSn(0001) on Fm-3m ZrO₂(111)", "family": "metals on semiconductors and insulators", "design": {"substrate": "ZrO2 Fm-3m", "film": "CoSn", "fit": 1}, "method": "One abrupt interface between two stoichiometric slabs in vacuum, at 0 K, with the film strained to the substrate. Indices are on the axes of each space group's standard setting. Each crystal was relaxed beforehand in r²SCAN+rVV10 in VASP. The learned potential PET-MAD ranked its faces and endings, and with D3 chose the arrangement, and but for magnetic metals and some other magnets set the film's thinning and inner displacements and each slab's far face, which DFT holds as they are. r²SCAN+rVV10 in our DFT code (PAW, 480 eV, dipole correction) relaxed up to 6 Å on each side of the interface, and the same atoms of each slab alone, for up to three pairs of endings. The values are those of the pair with the highest work of separation less the cost of its two cuts, which is the potential's less what the bare slabs gain in DFT. Band edges are those of the unstrained bulk crystals in HSE06, plus any spin–orbit shift from r²SCAN in VASP, lined up by the atoms' potentials in each slab's middle, and followed to the interface along any field there.", "check_against_measurements": {"summary": "The barriers were compared with published measurements on 249 pairs, whatever face was measured and with a pair's two barriers related by its measured gap, and were 0.45 eV off for electrons and 0.53 for holes (root mean square), with the largest misses on wide gaps. Their differences between two substrates under one metal beat predicting none, though for electrons only narrowly without the gaps of over 5 eV, but those between two metals on one substrate didn't: they were 0.44 eV off against 0.38, though 70% of those measured at 0.2 eV or more had the right sign. The works were compared with those of 62 pairs, mostly from liquid drops on ceramics or glass and then raised by 28% (the median by which the solid metals' calculated surface energies exceed their liquids' measured surface tensions), and were 0.76 J/m² too high on average, most of all on nitrides, SiC and diamond, and their differences were worse than predicting none (1.04 against 0.54 J/m²). The dipole is unchecked. Where two metals' barriers were calculated to differ by 0.65 eV or more, the measured difference was typically a third of that, so a ranking of metals is the calculation's, and may not hold in real contacts. The 25 electron barriers that were calculated at 0.6 eV or less, with 1.5 eV or more for holes, were 0.5 eV too low on average. About a fifth of the library was added after this comparison: most of its magnets, ordered alloys and semimetals, every crystal of over 24 atoms, and those with Pr, Nd or a noble gas. Eleven electron barriers with those metals, seven of them Cr's, were then 0.77 eV off, or 0.43 without Cr on BN, which was 2.2 eV too low. Three more were stopped unfinished.", "properties": {"electron barrier": {"bar": "missed, with an error in a change of substrate of 0.63 eV, against a bar of 0.40 and 1.31 for predicting no change", "least_change_taken_as_resolved": "0.65 eV"}, "hole barrier": {"bar": "missed, with an error in a change of substrate of 0.80 eV, against a bar of 0.40 and 1.71 for predicting no change", "least_change_taken_as_resolved": "0.8 eV"}}, "failed": {"a barrier's change between two metals on one substrate": "an error of 0.44 eV, against a bar of 0.40 and 0.38 for predicting no change", "work of separation": "an error in a change of 1.04 J/m², against a bar of 0.45 and 0.54 for predicting no change"}}, "known_limit": "Against measurements of liquid metals on crystals with a gap, this method's works of separation did worse than predicting no change. They are those of ideal, clean faces, and can be many times the measured ones, above all on diamond, SiC and nitrides. Our DFT code often warns that a k-mesh, which is shifted off Γ, lacks the crystal's symmetry. For 107 bulk crystals with that warning, the HSE06 gaps were within 0.1 eV of VASP's. Its effect on the slabs is untested.", "warnings": ["CoSn is taken to have no magnetic order, and so has no spin here, whether or not r²SCAN would give it a moment.", "Nothing tests how far the two crystals would react in time, or whether this interface could be grown. Other faces, endings or oxygen contents can give very different values."], "substrate": {"formula": "ZrO2", "space_group": "Fm-3m", "lattice_lengths_A": [5.081, 5.081, 5.081], "face": "(111)", "cells_in_the_ending": 1, "outer_planes_before_relaxing": "O, Zr at 0.7 Å, O at 1.5 Å, O at 2.9 Å", "on_the_relaxed_bare_face": "each element's outermost atom lies at a depth of 0.0 Å for O and 0.8 Å for Zr", "hse06_gap_eV": 5.0, "r2scan_rvv10_gap_without_spin_orbit_coupling_eV": 3.89, "spin_orbit_coupling_included": true, "bare_ionisation_energy_eV": 7.88, "bare_electron_affinity_eV": 2.89}, "film": {"formula": "CoSn", "space_group": "P6/mmm", "lattice_lengths_A": [5.231, 5.231, 4.174], "face": "(0001)", "cells_in_the_ending": 1, "outer_planes_before_relaxing": "Co₃Sn, Sn₂ at 2.1 Å", "on_the_relaxed_bare_face": "each element's outermost atom lies at a depth of 0.0 Å for Sn and 0.3 Å for Co", "note": "The lattice lengths are the unstrained crystal's, and the bare levels the strained film's.", "bare_work_function_eV": 4.73}, "fit": "3 cells of CoSn(0001) on 7 of ZrO₂(111), with [01-10] along [2-31], in 78.2 Å² and 201 atoms; the film is strained by +4.9% and +4.9% in the plane and −2.6% along its normal", "values": {"electron_barrier_eV": 1.58, "hole_barrier_eV": 3.41, "work_of_separation_J_per_m2": 1.42, "shortest_distance_across_A": 1.93, "interface_dipole_eV": 0.26}, "standard_errors": {}, "definitions": {"electron_barrier_eV": "The substrate's conduction edge less the Fermi level.", "hole_barrier_eV": "The Fermi level less the substrate's valence edge.", "work_of_separation_J_per_m2": "The energy to part the interface into two relaxed slabs, with the film still strained.", "shortest_distance_across_A": "The shortest distance between an atom of the substrate and one of the film.", "interface_dipole_eV": "How far joining raises the film's levels against the substrate's, from where a common vacuum level puts them."}, "search": ["the learned potential PET-MAD, with D3's dispersion, relaxed 32 placings of 3 pairs of endings, and has a work of separation of 1.58 J/m² for this one", "ZrO₂ ends, before relaxing and in one cell of its face, in O, Zr at 0.7 Å, O at 1.5 Å, O at 2.9 Å", "CoSn ends, before relaxing and in one cell of its face, in Co₃Sn, Sn₂ at 2.1 Å"], "other_endings": ["in the same DFT with CoSn ending in Sn₂, Co₃Sn at 2.1 Å, which ranks 0.98 J/m² behind: electron barrier 1.29 eV, hole barrier 3.70 eV, dipole +0.47 eV and work of separation 0.43 J/m², with a bare work function of 4.65 eV for CoSn and Sn–O nearest across (its joined cell's furthest atom, of O, moved 0.73 Å)", "in the same DFT with CoSn ending in Sn, Co₃Sn at 2.1 Å (the cut goes through a plane of Sn₂, and leaves it partly filled, with Sn), which ranks 1.10 J/m² behind: electron barrier 1.10 eV, hole barrier 3.89 eV, dipole +0.59 eV and work of separation 0.39 J/m², with a bare work function of 4.58 eV for CoSn and Sn–O nearest across (its joined cell's furthest atom, of O, moved 0.34 Å)"], "bonding": "shortest distance across 1.93 Å (Co–O, the film's atom first); contacts within 1.17 times their covalent radii and 0.7 Å of both atoms' shortest: Co–O 11.5 per nm² at 1.93–2.00 Å, Sn–O 1.3 per nm² at 2.19 Å, Co–Zr 1.3 per nm² at 2.67 Å, Sn–Zr 1.3 per nm² at 3.44 Å", "structure": {"cell_A": [[-1.796, 9.334, 0.0], [-7.185, -6.223, 0.0], [0.0, 0.0, 44.8]], "symbols": "O Zr O O Zr O O Zr O O Zr O O Zr O O Zr O O Zr O O Zr O O Zr O O Zr O O Zr O O Zr O O Zr O O Zr O O Zr O O Zr O O Zr O O Zr O O Zr O O Zr O O Zr O O Zr O O Zr O O Zr O O Zr O O Zr O O Zr O O Zr O O Zr O O Zr O O Zr O O Zr O O Zr O O Zr O O Zr O O Zr O O Zr O O Zr O O Zr O O Zr O O Zr O O Zr O O Zr O O Zr O O Zr O O Zr O O Zr O O Zr O O Zr O Sn Sn Co Co Co Sn Sn Sn Co Co Co Sn Sn Sn Co Co Co Sn Sn Sn Co Co Co Sn Sn Sn Co Co Co Sn Sn Sn Co Co Co Sn Sn Sn Co Co Co Sn Sn Sn Co Co Co Sn Sn Sn Co Co Co Sn", "substrate_atoms": 147, "positions_from_the_learned_potential_A": [[-5.39, -1.04, 6.88], [-5.39, -3.12, 7.68], [-3.59, -2.08, 8.42], [-5.39, -3.11, 9.83], [-3.6, -2.08, 10.57], [-5.39, -1.04, 11.3], [-3.59, -2.07, 12.77], [-5.39, -1.04, 13.5], [-5.39, -3.11, 14.24], [-5.39, -1.04, 15.7], [-5.39, -3.11, 16.44], [-3.59, -2.07, 17.17], [-5.39, -3.11, 18.64], [-3.59, -2.07, 19.37], [-5.39, -1.04, 20.1], [-3.59, -2.1, 21.59], [-5.42, -1.05, 22.28], [-5.48, -3.1, 23.06], [-5.48, -1.03, 24.55], [-5.37, -3.15, 25.25], [-3.65, -2.07, 25.9], [-7.18, 2.07, 6.88], [-7.19, -0.01, 7.68], [-5.39, 1.04, 8.42], [-7.18, -0.0, 9.83], [-5.39, 1.03, 10.57], [-7.18, 2.07, 11.3], [-5.39, 1.04, 12.77], [-7.19, 2.07, 13.5], [-7.19, 0.0, 14.24], [-7.19, 2.07, 15.7], [-7.19, 0.0, 16.44], [-5.39, 1.04, 17.17], [-7.19, 0.0, 18.64], [-5.39, 1.04, 19.37], [-7.19, 2.07, 20.1], [-5.37, 1.05, 21.59], [-7.18, 2.06, 22.25], [-7.19, -0.02, 23.0], [-7.26, 1.99, 24.47], [-7.17, 0.02, 25.25], [-5.28, 1.13, 25.93], [-3.59, 2.07, 6.88], [-3.59, -0.01, 7.68], [-1.79, 1.04, 8.42], [-3.59, -0.0, 9.83], [-1.8, 1.03, 10.57], [-3.59, 2.07, 11.3], [-1.8, 1.04, 12.77], [-3.59, 2.07, 13.5], [-3.59, 0.0, 14.24], [-3.59, 2.07, 15.7], [-3.59, 0.0, 16.44], [-1.8, 1.04, 17.17], [-3.59, 0.0, 18.64], [-1.8, 1.04, 19.37], [-3.59, 2.07, 20.1], [-1.82, 1.04, 21.62], [-3.58, 2.08, 22.29], [-3.62, -0.09, 23.07], [-3.4, 2.0, 24.44], [-3.61, 0.02, 25.19], [-1.9, 0.83, 26.31], [-5.39, 5.19, 6.88], [-5.39, 3.1, 7.68], [-3.59, 4.15, 8.42], [-5.39, 3.11, 9.83], [-3.6, 4.15, 10.57], [-5.39, 5.18, 11.3], [-3.59, 4.15, 12.77], [-5.39, 5.19, 13.5], [-5.39, 3.11, 14.24], [-5.39, 5.19, 15.7], [-5.39, 3.11, 16.44], [-3.59, 4.15, 17.17], [-5.39, 3.11, 18.64], [-3.59, 4.15, 19.37], [-5.39, 5.19, 20.1], [-3.62, 4.13, 21.6], [-5.4, 5.19, 22.26], [-5.39, 3.08, 23.08], [-5.43, 5.27, 24.41], [-5.41, 3.08, 25.17], [-3.68, 4.16, 25.67], [-7.18, -4.15, 6.88], [-1.8, 9.33, 7.68], [-7.18, 4.15, 8.42], [-8.98, 3.11, 9.83], [-7.19, 4.15, 10.57], [-7.18, -4.15, 11.3], [-7.19, 4.15, 12.77], [-7.19, -4.15, 13.5], [-0.0, 0.0, 14.24], [-7.19, -4.15, 15.7], [-0.0, 0.0, 16.44], [-7.19, 4.15, 17.17], [-0.0, 0.0, 18.64], [-7.19, 4.15, 19.37], [-7.19, -4.15, 20.1], [-7.16, 4.15, 21.59], [-7.2, -4.11, 22.28], [-7.16, -6.18, 23.05], [-7.3, -4.16, 24.6], [-8.97, 3.12, 25.15], [-7.12, 4.08, 25.85], [-1.79, 5.19, 6.88], [-1.8, 3.1, 7.68], [-7.18, -2.08, 8.42], [-1.8, 3.11, 9.83], [-7.19, -2.08, 10.57], [-1.8, 5.18, 11.3], [-7.19, -2.07, 12.77], [-1.8, 5.19, 13.5], [-1.8, 3.11, 14.24], [-1.8, 5.19, 15.7], [-1.8, 3.11, 16.44], [-7.19, -2.07, 17.17], [-1.8, 3.11, 18.64], [-7.19, -2.07, 19.37], [-1.8, 5.19, 20.1], [-7.18, -2.07, 21.54], [-1.78, 5.2, 22.27], [-1.75, 3.21, 23.03], [-1.73, 5.29, 24.6], [-1.79, 3.23, 25.24], [-7.2, -2.1, 26.22], [-1.79, -1.04, 6.88], [-3.59, 6.21, 7.68], [-1.79, 7.26, 8.42], [-3.59, 6.22, 9.83], [-1.8, 7.26, 10.57], [-1.8, -1.04, 11.3], [-1.8, 7.26, 12.77], [-1.8, -1.04, 13.5], [-3.59, 6.22, 14.24], [-1.8, -1.04, 15.7], [-3.59, 6.22, 16.44], [-1.8, 7.26, 17.17], [-3.59, 6.22, 18.64], [-1.8, 7.26, 19.37], [-1.8, -1.04, 20.1], [-1.79, 7.3, 21.58], [-1.8, -1.05, 22.27], [-3.55, 6.22, 23.03], [-1.72, -1.04, 24.51], [-3.71, 6.24, 25.18], [-1.64, 7.47, 26.31], [-0.79, 3.38, 37.91], [-3.18, 1.31, 37.92], [-2.87, -0.24, 35.85], [-4.68, 1.81, 35.84], [-1.99, 2.35, 35.85], [-3.78, 4.42, 35.85], [-0.79, 3.38, 33.82], [-3.18, 1.31, 33.82], [-2.88, -0.24, 31.8], [-4.68, 1.87, 31.81], [-2.03, 2.37, 31.81], [-3.78, 4.42, 31.84], [-0.83, 3.36, 29.8], [-3.26, 1.33, 29.76], [-2.58, -0.2, 27.84], [-4.83, 1.74, 27.75], [-1.94, 2.23, 27.72], [-3.77, 4.31, 27.86], [-2.58, -1.8, 37.91], [-4.98, -3.88, 37.92], [-6.46, 3.9, 35.85], [-6.48, -3.37, 35.84], [-3.79, -2.83, 35.85], [-5.58, -0.77, 35.85], [-2.58, -1.8, 33.82], [-4.98, -3.88, 33.82], [-6.42, 3.92, 31.8], [-6.46, -3.35, 31.79], [-3.75, -2.86, 31.81], [-5.57, -0.76, 31.56], [-2.51, -1.83, 29.78], [-4.91, -3.81, 29.74], [-6.59, 4.0, 27.7], [-6.48, -3.18, 27.75], [-3.68, -2.71, 27.71], [-5.53, -0.74, 28.41], [-6.17, 2.35, 37.91], [-1.39, 6.49, 37.92], [-1.07, 4.94, 35.85], [-2.88, 7.0, 35.84], [-7.38, 1.32, 35.85], [-0.19, 0.27, 35.85], [-6.17, 2.35, 33.82], [-1.38, 6.49, 33.82], [-1.11, 4.92, 31.83], [-2.88, 6.98, 31.81], [-7.37, 1.31, 31.8], [-0.18, 0.28, 31.59], [-6.21, 2.4, 29.74], [-1.38, 6.4, 29.8], [-1.06, 4.83, 27.75], [-2.83, 6.83, 27.69], [-7.55, 1.29, 27.79], [-7.26, -5.8, 28.54]], "relaxed_positions_A": [[-5.39, -1.04, 6.88], [-5.39, -3.12, 7.68], [-3.59, -2.08, 8.42], [-5.39, -3.11, 9.83], [-3.6, -2.08, 10.57], [-5.39, -1.04, 11.3], [-3.59, -2.07, 12.77], [-5.39, -1.04, 13.5], [-5.39, -3.11, 14.24], [-5.39, -1.04, 15.7], [-5.39, -3.11, 16.44], [-3.59, -2.07, 17.17], [-5.39, -3.11, 18.64], [-3.59, -2.07, 19.37], [-5.39, -1.04, 20.1], [-3.58, -2.11, 21.58], [-5.44, -1.04, 22.33], [-5.47, -3.1, 23.06], [-5.53, -1.02, 24.58], [-5.37, -3.12, 25.29], [-3.63, -2.05, 25.91], [-7.18, 2.07, 6.88], [-7.19, -0.01, 7.68], [-5.39, 1.04, 8.42], [-7.18, -0.0, 9.83], [-5.39, 1.03, 10.57], [-7.18, 2.07, 11.3], [-5.39, 1.04, 12.77], [-7.19, 2.07, 13.5], [-7.19, 0.0, 14.24], [-7.19, 2.07, 15.7], [-7.19, 0.0, 16.44], [-5.39, 1.04, 17.17], [-7.19, 0.0, 18.64], [-5.39, 1.04, 19.37], [-7.19, 2.07, 20.1], [-5.34, 1.07, 21.57], [-7.18, 2.04, 22.3], [-7.18, -0.01, 22.87], [-7.28, 1.92, 24.5], [-7.18, 0.03, 25.48], [-5.26, 1.13, 25.92], [-3.59, 2.07, 6.88], [-3.59, -0.01, 7.68], [-1.79, 1.04, 8.42], [-3.59, -0.0, 9.83], [-1.8, 1.03, 10.57], [-3.59, 2.07, 11.3], [-1.8, 1.04, 12.77], [-3.59, 2.07, 13.5], [-3.59, 0.0, 14.24], [-3.59, 2.07, 15.7], [-3.59, 0.0, 16.44], [-1.8, 1.04, 17.17], [-3.59, 0.0, 18.64], [-1.8, 1.04, 19.37], [-3.59, 2.07, 20.1], [-1.82, 1.03, 21.63], [-3.58, 2.08, 22.31], [-3.65, -0.09, 23.07], [-3.38, 1.99, 24.45], [-3.61, 0.03, 25.2], [-1.88, 0.8, 26.32], [-5.39, 5.19, 6.88], [-5.39, 3.1, 7.68], [-3.59, 4.15, 8.42], [-5.39, 3.11, 9.83], [-3.6, 4.15, 10.57], [-5.39, 5.18, 11.3], [-3.59, 4.15, 12.77], [-5.39, 5.19, 13.5], [-5.39, 3.11, 14.24], [-5.39, 5.19, 15.7], [-5.39, 3.11, 16.44], [-3.59, 4.15, 17.17], [-5.39, 3.11, 18.64], [-3.59, 4.15, 19.37], [-5.39, 5.19, 20.1], [-3.64, 4.12, 21.57], [-5.4, 5.19, 22.29], [-5.4, 3.08, 23.11], [-5.43, 5.29, 24.43], [-5.42, 3.08, 25.2], [-3.67, 4.16, 25.66], [-7.18, -4.15, 6.88], [-1.8, 9.33, 7.68], [-7.18, 4.15, 8.42], [-8.98, 3.11, 9.83], [-7.19, 4.15, 10.57], [-7.18, -4.15, 11.3], [-7.19, 4.15, 12.77], [-7.19, -4.15, 13.5], [0.0, 0.0, 14.24], [-7.19, -4.15, 15.7], [0.0, 0.0, 16.44], [-7.19, 4.15, 17.17], [0.0, 0.0, 18.64], [-7.19, 4.15, 19.37], [-7.19, -4.15, 20.1], [-7.16, 4.16, 21.57], [-7.19, -4.12, 22.31], [-7.14, -6.19, 23.06], [-7.31, -4.16, 24.58], [-8.96, 3.11, 25.17], [-7.14, 4.08, 25.81], [-1.79, 5.19, 6.88], [-1.8, 3.1, 7.68], [-7.18, -2.08, 8.42], [-1.8, 3.11, 9.83], [-7.19, -2.08, 10.57], [-1.8, 5.18, 11.3], [-7.19, -2.07, 12.77], [-1.8, 5.19, 13.5], [-1.8, 3.11, 14.24], [-1.8, 5.19, 15.7], [-1.8, 3.11, 16.44], [-7.19, -2.07, 17.17], [-1.8, 3.11, 18.64], [-7.19, -2.07, 19.37], [-1.8, 5.19, 20.1], [-7.18, -2.11, 21.52], [-1.76, 5.21, 22.29], [-1.76, 3.23, 23.02], [-1.67, 5.29, 24.59], [-1.77, 3.25, 25.23], [-7.24, -2.15, 26.26], [-1.79, -1.04, 6.88], [-3.59, 6.21, 7.68], [-1.79, 7.26, 8.42], [-3.59, 6.22, 9.83], [-1.8, 7.26, 10.57], [-1.8, -1.04, 11.3], [-1.8, 7.26, 12.77], [-1.8, -1.04, 13.5], [-3.59, 6.22, 14.24], [-1.8, -1.04, 15.7], [-3.59, 6.22, 16.44], [-1.8, 7.26, 17.17], [-3.59, 6.22, 18.64], [-1.8, 7.26, 19.37], [-1.8, -1.04, 20.1], [-1.82, 7.31, 21.56], [-1.81, -1.05, 22.29], [-3.54, 6.2, 23.04], [-1.74, -1.03, 24.48], [-3.69, 6.26, 25.2], [-1.77, 7.44, 26.29], [-0.84, 3.34, 37.95], [-3.23, 1.26, 37.95], [-2.92, -0.29, 35.88], [-4.73, 1.77, 35.88], [-2.04, 2.31, 35.88], [-3.83, 4.37, 35.89], [-0.84, 3.34, 33.85], [-3.23, 1.26, 33.85], [-2.92, -0.27, 31.83], [-4.72, 1.87, 31.83], [-2.1, 2.36, 31.85], [-3.83, 4.4, 31.83], [-0.87, 3.31, 29.84], [-3.3, 1.29, 29.78], [-2.57, -0.23, 27.87], [-4.88, 1.64, 27.77], [-1.94, 2.17, 27.77], [-3.8, 4.29, 27.84], [-2.63, -1.85, 37.95], [-5.03, -3.92, 37.95], [-6.51, 3.86, 35.88], [-6.53, -3.41, 35.88], [-3.84, -2.88, 35.88], [-5.63, -0.81, 35.89], [-2.63, -1.85, 33.85], [-5.03, -3.92, 33.85], [-6.45, 3.89, 31.82], [-6.5, -3.41, 31.83], [-3.79, -2.91, 31.84], [-5.61, -0.79, 31.56], [-2.56, -1.87, 29.81], [-4.95, -3.85, 29.75], [-6.66, 3.96, 27.7], [-6.52, -3.2, 27.8], [-3.74, -2.72, 27.72], [-5.58, -0.79, 28.5], [-6.23, 2.3, 37.95], [-1.44, 6.45, 37.95], [-1.12, 4.9, 35.88], [-2.94, 6.96, 35.88], [-7.43, 1.27, 35.88], [-0.24, 0.22, 35.89], [-6.23, 2.3, 33.85], [-1.43, 6.45, 33.85], [-1.16, 4.88, 31.86], [-2.93, 6.92, 31.85], [-7.42, 1.29, 31.83], [-0.22, 0.25, 31.62], [-6.26, 2.35, 29.75], [-1.44, 6.36, 29.83], [-1.07, 4.8, 27.78], [-2.88, 6.85, 27.76], [-7.65, 1.27, 27.8], [-7.3, -5.88, 28.59]], "largest_force_eV_per_A": 0.064}, "run_times": ["structure search with the learned potential PET-MAD and D3 (201 atoms): 734 s on 16 vCPUs (AMD EPYC).", "r²SCAN+rVV10 potentials and edges of a bulk crystal in our DFT code (3 atoms): 3 s on 16 vCPUs (AMD EPYC).", "HSE06 band edges of a bulk crystal in our DFT code (3 atoms): 7 s on 16 vCPUs (Intel Xeon).", "r²SCAN+rVV10 relaxation of a slab in our DFT code, 7 runs (54 to 201 atoms): 30 to 2,676 s each on 16 vCPUs (AMD EPYC, Intel Xeon).", "r²SCAN+rVV10 single point of a slab in our DFT code, 3 runs (201 atoms): 266 to 445 s each on 60 vCPUs (AMD EPYC, Intel Xeon).", "r²SCAN+rVV10 single point of a slab in our DFT code, 4 runs (54 to 147 atoms): 47 to 141 s each on 16 vCPUs (AMD EPYC, Intel Xeon)."]}